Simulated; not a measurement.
{"formula": "Ti4In3", "space_group": "P6/mmm", "property": "magnetocrystalline anisotropy and orbital moments", "method": {"name": "r²SCAN with spin–orbit coupling, in the projected form, by second variation, summed by tetrahedra", "program": "dft", "known_error": "On 20 ferromagnetic metals in our tests, given their measured structures and orders, it had the measured easy direction for 16 and the anisotropy constant within a factor of two for 10, but another order can reverse its sign. r²SCAN has no unique form for spins that can tilt. On 60 random magnets with small cells, in the DFT code but with smearing, older PAW data and coarser k-meshes, the spin–orbit part in its multicollinear form, which we trust less, differed from the projected form's by a median of 21%, and had the other sign for 6. In the projected form, second variation came within 10% of self-consistent runs for 56 of the 58 of those that had both."}, "notes": ["The anisotropy is for 0 K, and includes the dipolar energy. We haven't tested the orbital moments against measurements."], "caution": "The crystal's structure or ground state is in some doubt; see the notes after the results.", "values": {"anisotropy_constant_MJ_per_m3": 0.022, "anisotropy_energy_meV_per_magnetic_atom": 0.0094, "easy_axis": "c", "direction_is_clear_of_the_k_point_error": false, "orbital_moments_μB": {"spins along c": {"Ti1": -0.01}, "spins along a": {"Ti1": -0.019}}}, "structure": {"cell": {"a": 5.529, "c": 5.047}, "sites": [["Ti", "2c", "1/3", "2/3", 0], ["Ti", "2e", 0, 0, 0.2273], ["In", "3g", 0.5, 0, 0.5]], "relaxed_in": "r²SCAN", "starting_structure": "a guess, made by putting other elements into a known structure and scaling its cell"}, "ground_state": {"method": "r²SCAN", "program": "dft", "energy_above_hull_meV_per_atom": 170, "magnetic_order": "antiferromagnetic", "kind_of_order_is_decided_in_this_method": false}, "notes_on_the_results": {"notes": ["In the calculated order, spins are opposed in all of the Ti1–Ti1 pairs at 3.19 Å. An element's sites are numbered as they come in the structure. The real crystal's pattern can be another.", "Spin–orbit coupling is added to the collinear state by second variation. In r²SCAN the spin moments within atomic spheres are Ti1 ±0.56, Ti2 0.08 μB.", "The easy axis comes out as c. Spins at right angles to it, along a, cost 0.0094 meV per magnetic atom more, so K = 0.0224 MJ/m³, to within about 0.0395 from the k-points and how they are summed. K is too near its error, so which direction is easier isn't settled.", "In meV per magnetic atom, the energy along a less that along c is made of +0.0045 from spin–orbit coupling in second variation with smearing, +0.0029 from removing the smearing and +0.0020 from the dipolar fields between the atoms (without a sample's shape). Half the change in each element's spin–orbit energy is Ti −0.0001, In +0.0046. That splits what two elements cause together equally between them, and would add up to the first part if second order were exact. The shares leave out what removing the smearing adds, so they are at best a rough guide to which element causes the anisotropy.", "Orbital moments are means over a site's atoms, projected on orthogonalised (Löwdin) atomic orbitals, in second variation, and positive where parallel to the atom's spin.", "The dipolar part is summed over the spin density of the run without spin–orbit coupling. It leaves out each atom's field on itself, taking an atom to be all the points that lie nearest to it.", "In its projected form, r²SCAN sees the spin density only along the direction that is being tested, so a tilt of the spins away from that direction has no exchange field.", "The finest k-mesh has 3,136 points. The directions' energies are summed on it by tetrahedra, which have no smearing but converge more slowly with the k-mesh. The density, the spin and orbital moments and the elements' shares have a Gaussian smearing of 0.1 eV. The PAW data and the cutoff, of 396 eV, are the defaults of the DFT code.", "The remaining notes are on the crystal's structure and ground state.", "The magnetic order is undecided, since the lowest states are too close to rank with confidence. Only some starts reach its moments, and DFT often gives such a metal moments that the real one lacks, so this one's may not be real."]}, "run_times": {"this_property": ["r²SCAN single point (7 atoms, 392 k-points, spin-polarised): 21 s on 4 vCPUs (Intel Xeon).", "NumPy and SciPy, dipolar sum over the spin density: 2 s on 4 vCPUs (Intel Xeon).", "r²SCAN single point with force-theorem magnetic anisotropy, continued from the converged state (7 atoms, 392 k-points, 3,136-point k-mesh for the non-self-consistent bands, spin-polarised): 94 s on 4 vCPUs (Intel Xeon).", "Together these used 7.8 vCPU-minutes."]}}